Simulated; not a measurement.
{"material": "Pnnm CuSe₂(101) on P4₂/mnm TiO₂(110)", "family": "metals on semiconductors and insulators", "design": {"substrate": "TiO2", "film": "CuSe2", "fit": 1}, "method": "One abrupt interface between two stoichiometric slabs in vacuum, at 0 K, with the film strained to the substrate. Indices are on the axes of each space group's standard setting. Each crystal was relaxed beforehand in r²SCAN+rVV10 in VASP. The learned potential PET-MAD ranked its faces and endings, and with D3 chose the arrangement, and but for magnetic metals and some other magnets set the film's thinning and inner displacements and each slab's far face, which DFT holds as they are. r²SCAN+rVV10 in our DFT code (PAW, 480 eV, dipole correction) relaxed up to 6 Å on each side of the interface, and the same atoms of each slab alone, for up to three pairs of endings. The values are those of the pair with the highest work of separation less the cost of its two cuts, which is the potential's less what the bare slabs gain in DFT. Band edges are those of the unstrained bulk crystals in HSE06, plus any spin–orbit shift from r²SCAN in VASP, lined up by the atoms' potentials in each slab's middle, and followed to the interface along any field there.", "check_against_measurements": {"summary": "The barriers were compared with published measurements on 249 pairs, whatever face was measured and with a pair's two barriers related by its measured gap, and were 0.45 eV off for electrons and 0.53 for holes (root mean square), with the largest misses on wide gaps. Their differences between two substrates under one metal beat predicting none, though for electrons only narrowly without the gaps of over 5 eV, but those between two metals on one substrate didn't: they were 0.44 eV off against 0.38, though 70% of those measured at 0.2 eV or more had the right sign. The works were compared with those of 62 pairs, mostly from liquid drops on ceramics or glass and then raised by 28% (the median by which the solid metals' calculated surface energies exceed their liquids' measured surface tensions), and were 0.76 J/m² too high on average, most of all on nitrides, SiC and diamond, and their differences were worse than predicting none (1.04 against 0.54 J/m²). The dipole is unchecked. Where two metals' barriers were calculated to differ by 0.65 eV or more, the measured difference was typically a third of that, so a ranking of metals is the calculation's, and may not hold in real contacts. The 25 electron barriers that were calculated at 0.6 eV or less, with 1.5 eV or more for holes, were 0.5 eV too low on average. About a fifth of the library was added after this comparison: most of its magnets, ordered alloys and semimetals, every crystal of over 24 atoms, and those with Pr, Nd or a noble gas. Eleven electron barriers with those metals, seven of them Cr's, were then 0.77 eV off, or 0.43 without Cr on BN, which was 2.2 eV too low. Three more were stopped unfinished.", "properties": {"electron barrier": {"bar": "missed, with an error in a change of substrate of 0.63 eV, against a bar of 0.40 and 1.31 for predicting no change", "least_change_taken_as_resolved": "0.65 eV"}, "hole barrier": {"bar": "missed, with an error in a change of substrate of 0.80 eV, against a bar of 0.40 and 1.71 for predicting no change", "least_change_taken_as_resolved": "0.8 eV"}}, "failed": {"a barrier's change between two metals on one substrate": "an error of 0.44 eV, against a bar of 0.40 and 0.38 for predicting no change", "work of separation": "an error in a change of 1.04 J/m², against a bar of 0.45 and 0.54 for predicting no change"}}, "known_limit": "Against measurements of liquid metals on crystals with a gap, this method's works of separation did worse than predicting no change. They are those of ideal, clean faces, and can be many times the measured ones, above all on diamond, SiC and nitrides.", "warnings": ["Nothing tests how far the two crystals would react in time, or whether this interface could be grown. Other faces, endings or oxygen contents can give very different values."], "substrate": {"formula": "TiO2", "space_group": "P4_2/mnm", "lattice_lengths_A": [4.587, 4.587, 2.957], "face": "(110)", "cells_in_the_ending": 1, "outer_planes_before_relaxing": "O, Ti₂O₂ at 1.3 Å, O at 2.5 Å", "on_the_relaxed_bare_face": "each element's outermost atom lies at a depth of 0.0 Å for O and 1.1 Å for Ti", "hse06_gap_eV": 3.37, "r2scan_rvv10_gap_without_spin_orbit_coupling_eV": 2.21, "spin_orbit_coupling_included": false, "bare_ionisation_energy_eV": 8.07, "bare_electron_affinity_eV": 4.69}, "film": {"formula": "CuSe2", "space_group": "Pnnm", "lattice_lengths_A": [5.006, 6.195, 3.737], "face": "(101)", "cells_in_the_ending": 1, "outer_planes_before_relaxing": "Se₂, Cu₂ at 0.6 Å, Se₂ at 1.1 Å, Se₂ at 3.0 Å", "on_the_relaxed_bare_face": "each element's outermost atom lies at a depth of 0.0 Å for Se and 0.8 Å for Cu", "note": "The lattice lengths are the unstrained crystal's, and the bare levels the strained film's.", "bare_work_function_eV": 5.23}, "fit": "1 cell of CuSe₂(101) on 2 of TiO₂(110), with [010] along [001], in 38.4 Å² and 96 atoms; the film is strained by +3.9% and −4.5% in the plane and +0.8% along its normal", "values": {"electron_barrier_eV": 0.7, "hole_barrier_eV": 2.67, "work_of_separation_J_per_m2": 0.33, "shortest_distance_across_A": 2.18, "interface_dipole_eV": -0.17}, "standard_errors": {}, "definitions": {"electron_barrier_eV": "The substrate's conduction edge less the Fermi level.", "hole_barrier_eV": "The Fermi level less the substrate's valence edge.", "work_of_separation_J_per_m2": "The energy to part the interface into two relaxed slabs, with the film still strained.", "shortest_distance_across_A": "The shortest distance between an atom of the substrate and one of the film.", "interface_dipole_eV": "How far joining raises the film's levels against the substrate's, from where a common vacuum level puts them."}, "search": ["the learned potential PET-MAD, with D3's dispersion, relaxed 32 placings, and has a work of separation of 0.41 J/m² for this one", "TiO₂ ends, before relaxing and in one cell of its face, in O, Ti₂O₂ at 1.3 Å, O at 2.5 Å", "CuSe₂ ends, before relaxing and in one cell of its face, in Se₂, Cu₂ at 0.6 Å, Se₂ at 1.1 Å, Se₂ at 3.0 Å"], "other_endings": [], "bonding": "shortest distance across 2.18 Å (Cu–O, the film's atom first); contacts within 1.17 times their covalent radii and 0.7 Å of both atoms' shortest: Cu–O 2.6 per nm² at 2.18 Å, Se–Ti 2.6 per nm² at 3.02 Å", "structure": {"cell_A": [[5.915, 0.0, 0.0], [0.0, 6.488, 0.0], [0.0, 0.0, 44.8]], "symbols": "O Ti Ti O O O O Ti Ti O O O O Ti Ti O O O O Ti Ti O O O O Ti Ti O O O O Ti Ti O O O O Ti Ti O O O O Ti Ti O O O O Ti Ti O O O O Ti Ti O O O O Ti Ti O O O O Ti Ti O O O Se Se Cu Cu Se Se Se Se Cu Cu Se Se Se Se Cu Cu Se Se Se Se Cu Cu Se Se", "substrate_atoms": 72, "positions_from_the_learned_potential_A": [[0.01, 6.48, 6.99], [0.0, 3.24, 8.45], [1.5, 0.0, 8.06], [1.48, 2.03, 8.12], [1.48, 4.46, 8.13], [0.0, 0.0, 9.53], [0.0, 3.24, 10.25], [0.01, 6.49, 11.38], [1.48, 3.24, 11.61], [1.48, 5.19, 11.49], [1.48, 1.3, 11.49], [0.0, 3.24, 12.78], [0.0, 0.0, 13.49], [0.0, 3.24, 14.76], [1.48, 0.0, 14.76], [1.48, 1.97, 14.76], [1.48, 4.51, 14.76], [0.0, 0.0, 16.02], [0.0, 3.24, 16.73], [0.0, 0.0, 18.0], [1.48, 3.24, 18.0], [1.48, 5.22, 18.0], [1.48, 1.27, 18.0], [0.0, 3.24, 19.27], [0.0, 0.0, 19.97], [5.91, 3.32, 21.32], [1.47, 0.1, 21.15], [1.47, 1.96, 21.23], [1.48, 4.54, 21.26], [0.0, 0.02, 22.53], [0.0, 3.21, 23.2], [5.91, 6.47, 24.36], [1.48, 3.22, 24.61], [1.5, 5.23, 24.56], [1.5, 1.21, 24.64], [5.89, 3.25, 25.76], [2.97, 6.48, 6.99], [2.96, 3.24, 8.45], [4.45, 0.0, 8.06], [4.44, 2.03, 8.12], [4.44, 4.46, 8.13], [2.96, 0.0, 9.53], [2.96, 3.24, 10.25], [2.97, 6.49, 11.38], [4.44, 3.24, 11.61], [4.44, 5.19, 11.49], [4.44, 1.3, 11.49], [2.96, 3.24, 12.78], [2.96, 0.0, 13.49], [2.96, 3.24, 14.76], [4.44, 0.0, 14.76], [4.44, 1.97, 14.76], [4.44, 4.51, 14.76], [2.96, 0.0, 16.02], [2.96, 3.24, 16.73], [2.96, 0.0, 18.0], [4.44, 3.24, 18.0], [4.44, 5.22, 18.0], [4.44, 1.27, 18.0], [2.96, 3.24, 19.27], [2.96, 0.0, 19.97], [2.95, 3.32, 21.29], [4.44, 0.1, 21.14], [4.44, 1.96, 21.23], [4.44, 4.54, 21.26], [2.96, 0.02, 22.49], [2.95, 3.2, 23.19], [2.96, 6.47, 24.28], [4.41, 3.22, 24.6], [4.43, 5.24, 24.57], [4.43, 1.2, 24.66], [2.96, 3.28, 25.68], [4.82, 0.43, 37.81], [3.34, 3.68, 37.8], [2.7, 6.06, 37.01], [5.45, 2.8, 37.02], [0.37, 5.38, 36.79], [1.88, 2.13, 36.78], [4.84, 2.76, 34.65], [3.33, 6.01, 34.65], [2.56, 1.99, 34.24], [5.6, 5.23, 34.24], [0.35, 1.21, 33.63], [1.9, 4.46, 33.63], [4.9, 5.05, 31.76], [3.32, 1.81, 31.72], [2.65, 4.28, 31.2], [5.53, 1.07, 31.05], [0.37, 3.58, 30.56], [1.89, 0.24, 30.74], [4.84, 0.88, 28.53], [3.37, 4.13, 28.68], [2.56, 0.03, 28.36], [5.59, 3.52, 27.82], [0.4, 5.93, 27.39], [1.85, 2.44, 28.15]], "relaxed_positions_A": [[0.01, 6.48, 6.99], [0.0, 3.24, 8.45], [1.5, 0.0, 8.06], [1.48, 2.03, 8.12], [1.48, 4.46, 8.13], [0.0, 0.0, 9.53], [0.0, 3.24, 10.25], [0.01, 6.49, 11.38], [1.48, 3.24, 11.61], [1.48, 5.19, 11.49], [1.48, 1.3, 11.49], [0.0, 3.24, 12.78], [0.0, 0.0, 13.49], [0.0, 3.24, 14.76], [1.48, 0.0, 14.76], [1.48, 1.97, 14.76], [1.48, 4.51, 14.76], [0.0, 0.0, 16.02], [0.0, 3.24, 16.73], [0.0, 0.0, 18.0], [1.48, 3.24, 18.0], [1.48, 5.22, 18.0], [1.48, 1.27, 18.0], [0.0, 3.24, 19.27], [0.0, 0.0, 19.97], [5.91, 3.29, 21.32], [1.47, 0.06, 21.18], [1.47, 1.95, 21.22], [1.48, 4.54, 21.25], [-0.0, 0.01, 22.54], [-0.0, 3.22, 23.19], [5.91, 6.46, 24.41], [1.47, 3.22, 24.61], [1.5, 5.23, 24.56], [1.49, 1.21, 24.63], [5.89, 3.25, 25.75], [2.97, 6.48, 6.99], [2.96, 3.24, 8.45], [4.45, 0.0, 8.06], [4.44, 2.03, 8.12], [4.44, 4.46, 8.13], [2.96, 0.0, 9.53], [2.96, 3.24, 10.25], [2.97, 6.49, 11.38], [4.44, 3.24, 11.61], [4.44, 5.19, 11.49], [4.44, 1.3, 11.49], [2.96, 3.24, 12.78], [2.96, 0.0, 13.49], [2.96, 3.24, 14.76], [4.44, 0.0, 14.76], [4.44, 1.97, 14.76], [4.44, 4.51, 14.76], [2.96, 0.0, 16.02], [2.96, 3.24, 16.73], [2.96, 0.0, 18.0], [4.44, 3.24, 18.0], [4.44, 5.22, 18.0], [4.44, 1.27, 18.0], [2.96, 3.24, 19.27], [2.96, 0.0, 19.97], [2.95, 3.28, 21.31], [4.44, 0.06, 21.17], [4.44, 1.96, 21.22], [4.43, 4.54, 21.25], [2.96, 0.02, 22.51], [2.95, 3.2, 23.18], [2.96, 6.48, 24.31], [4.42, 3.22, 24.61], [4.42, 5.24, 24.58], [4.43, 1.2, 24.66], [2.95, 3.27, 25.68], [4.87, 0.43, 37.82], [3.39, 3.67, 37.81], [2.75, 6.05, 37.03], [5.5, 2.8, 37.03], [0.42, 5.37, 36.8], [1.93, 2.12, 36.8], [4.89, 2.76, 34.67], [3.38, 6.0, 34.66], [2.61, 1.99, 34.25], [5.65, 5.22, 34.25], [0.4, 1.21, 33.64], [1.95, 4.45, 33.64], [4.94, 5.07, 31.79], [3.35, 1.83, 31.72], [2.69, 4.31, 31.19], [5.57, 1.07, 31.07], [0.4, 3.56, 30.62], [1.93, 0.24, 30.74], [4.85, 0.98, 28.5], [3.37, 4.21, 28.7], [2.55, 0.14, 28.32], [5.57, 3.54, 27.88], [0.38, 5.96, 27.36], [1.83, 2.53, 28.17]], "largest_force_eV_per_A": 0.059}, "run_times": ["structure search with the learned potential PET-MAD and D3 (96 atoms): 239 s on 16 vCPUs (AMD EPYC).", "r²SCAN+rVV10 potentials and edges of a bulk crystal in our DFT code (6 atoms): 4 s on 16 vCPUs (AMD EPYC).", "HSE06 band edges of a bulk crystal in our DFT code (6 atoms): 6 s on 16 vCPUs (AMD EPYC).", "r²SCAN+rVV10 relaxation of a slab in our DFT code, 3 runs (24 to 96 atoms): 78 to 876 s each on 16 vCPUs (Intel Xeon).", "r²SCAN+rVV10 single point of a slab in our DFT code, 3 runs (24 to 96 atoms): 75 to 327 s each on 16 vCPUs (Intel Xeon)."]}